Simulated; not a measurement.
{"material": "Fm-3m Cu(110) on R3m BaTiO₃(11-20)", "family": "metals on semiconductors and insulators", "design": {"substrate": "BaTiO3 R3m", "film": "Cu", "fit": 1}, "method": "One abrupt interface between two stoichiometric slabs in vacuum, at 0 K, with the film strained to the substrate. Indices are on the axes of each space group's standard setting. Each crystal was relaxed beforehand in r²SCAN+rVV10 in VASP. The learned potential PET-MAD ranked its faces and endings, and with D3 chose the arrangement, and but for magnetic metals and some other magnets set the film's thinning and inner displacements and each slab's far face, which DFT holds as they are. r²SCAN+rVV10 in our DFT code (PAW, 480 eV, dipole correction) relaxed up to 6 Å on each side of the interface, and the same atoms of each slab alone, for up to three pairs of endings. The values are those of the pair with the highest work of separation less the cost of its two cuts, which is the potential's less what the bare slabs gain in DFT. Band edges are those of the unstrained bulk crystals in HSE06, plus any spin–orbit shift from r²SCAN in VASP, lined up by the atoms' potentials in each slab's middle, and followed to the interface along any field there.", "check_against_measurements": {"summary": "The barriers were compared with published measurements on 249 pairs, whatever face was measured and with a pair's two barriers related by its measured gap, and were 0.45 eV off for electrons and 0.53 for holes (root mean square), with the largest misses on wide gaps. Their differences between two substrates under one metal beat predicting none, though for electrons only narrowly without the gaps of over 5 eV, but those between two metals on one substrate didn't: they were 0.44 eV off against 0.38, though 70% of those measured at 0.2 eV or more had the right sign. The works were compared with those of 62 pairs, mostly from liquid drops on ceramics or glass and then raised by 28% (the median by which the solid metals' calculated surface energies exceed their liquids' measured surface tensions), and were 0.76 J/m² too high on average, most of all on nitrides, SiC and diamond, and their differences were worse than predicting none (1.04 against 0.54 J/m²). The dipole is unchecked. Where two metals' barriers were calculated to differ by 0.65 eV or more, the measured difference was typically a third of that, so a ranking of metals is the calculation's, and may not hold in real contacts. The 25 electron barriers that were calculated at 0.6 eV or less, with 1.5 eV or more for holes, were 0.5 eV too low on average. About a fifth of the library was added after this comparison: most of its magnets, ordered alloys and semimetals, every crystal of over 24 atoms, and those with Pr, Nd or a noble gas. Eleven electron barriers with those metals, seven of them Cr's, were then 0.77 eV off, or 0.43 without Cr on BN, which was 2.2 eV too low. Three more were stopped unfinished.", "properties": {"electron barrier": {"bar": "missed, with an error in a change of substrate of 0.63 eV, against a bar of 0.40 and 1.31 for predicting no change", "least_change_taken_as_resolved": "0.65 eV"}, "hole barrier": {"bar": "missed, with an error in a change of substrate of 0.80 eV, against a bar of 0.40 and 1.71 for predicting no change", "least_change_taken_as_resolved": "0.8 eV"}}, "failed": {"a barrier's change between two metals on one substrate": "an error of 0.44 eV, against a bar of 0.40 and 0.38 for predicting no change", "work of separation": "an error in a change of 1.04 J/m², against a bar of 0.45 and 0.54 for predicting no change"}}, "known_limit": "Against measurements of liquid metals on crystals with a gap, this method's works of separation did worse than predicting no change. They are those of ideal, clean faces, and can be many times the measured ones, above all on diamond, SiC and nitrides.", "warnings": ["Nothing tests how far the two crystals would react in time, or whether this interface could be grown. Other faces, endings or oxygen contents can give very different values."], "caution": "Some of these results are doubtful; see the notes after them.", "substrate": {"formula": "BaTiO3", "space_group": "R3m", "lattice_lengths_A": [5.654, 5.654, 6.944], "face": "(11-20)", "cells_in_the_ending": 1, "outer_planes_before_relaxing": "O, BaTiO at 1.4 Å, O₂ at 2.8 Å (the cut goes through a plane of O₂, and leaves it partly filled, with O)", "on_the_relaxed_bare_face": "each element's outermost atom lies at a depth of 0.0 Å for O, 1.0 Å for Ba and 1.2 Å for Ti", "hse06_gap_eV": 3.67, "r2scan_rvv10_gap_without_spin_orbit_coupling_eV": 2.6, "spin_orbit_coupling_included": true, "bare_ionisation_energy_eV": 7.01, "bare_electron_affinity_eV": 3.35}, "film": {"formula": "Cu", "space_group": "Fm-3m", "lattice_lengths_A": [3.569, 3.569, 3.569], "face": "(110)", "cells_in_the_ending": 1, "outer_planes_before_relaxing": "Cu, Cu at 1.3 Å, Cu at 2.5 Å", "note": "The lattice lengths are the unstrained crystal's, and the bare levels the strained film's.", "bare_work_function_eV": 4.54}, "fit": "8 cells of Cu(110) on 3 of BaTiO₃(11-20), with [001] along [0001], in 68.0 Å² and 185 atoms; the film is strained by −2.7% and −3.0% in the plane and +2.9% along its normal", "values": {"electron_barrier_eV": 0.21, "hole_barrier_eV": 3.46, "work_of_separation_J_per_m2": 1.03, "shortest_distance_across_A": 1.94, "interface_dipole_eV": 0.98}, "standard_errors": {"electron_barrier_eV": 0.2, "hole_barrier_eV": 0.2, "interface_dipole_eV": 0.2}, "definitions": {"electron_barrier_eV": "The substrate's conduction edge less the Fermi level.", "hole_barrier_eV": "The Fermi level less the substrate's valence edge.", "work_of_separation_J_per_m2": "The energy to part the interface into two relaxed slabs, with the film still strained.", "shortest_distance_across_A": "The shortest distance between an atom of the substrate and one of the film.", "interface_dipole_eV": "How far joining raises the film's levels against the substrate's, from where a common vacuum level puts them.", "standard_errors": "Rough allowances for tied endings, a field in a slab, charge in r²SCAN's bands or a semimetal's gap on the k-mesh. They aren't statistical, and leave out the method's own error."}, "search": ["the learned potential PET-MAD, with D3's dispersion, relaxed 32 placings, and has a work of separation of 1.27 J/m² for this one", "BaTiO₃ ends, before relaxing and in one cell of its face, in O, BaTiO at 1.4 Å, O₂ at 2.8 Å (the cut goes through a plane of O₂, and leaves it partly filled, with O)"], "other_endings": [], "bonding": "shortest distance across 1.94 Å (Cu–O, the film's atom first); contacts within 1.17 times their covalent radii and 0.7 Å of both atoms' shortest: Cu–O 7.4 per nm² at 1.94–2.25 Å, Cu–Ba 2.9 per nm² at 3.16–3.33 Å, Cu–Ti 1.5 per nm² at 3.28 Å", "structure": {"cell_A": [[4.017, 5.664, 0.0], [-7.988, 5.664, 0.0], [0.0, 0.0, 46.08]], "symbols": "O Ba Ti O O O Ba Ti O O O Ba Ti O O O Ba Ti O O O Ba Ti O O O Ba Ti O O O Ba Ti O O O Ba Ti O O O Ba Ti O O O Ba Ti O O O Ba Ti O O O Ba Ti O O O Ba Ti O O O Ba Ti O O O Ba Ti O O O Ba Ti O O O Ba Ti O O O Ba Ti O O O Ba Ti O O O Ba Ti O O O Ba Ti O O Cu Cu Cu Cu Cu Cu Cu Cu Cu Cu Cu Cu Cu Cu Cu Cu Cu Cu Cu Cu Cu Cu Cu Cu Cu Cu Cu Cu Cu Cu Cu Cu Cu Cu Cu Cu Cu Cu Cu Cu Cu Cu Cu Cu Cu Cu Cu Cu Cu Cu Cu Cu Cu Cu Cu Cu Cu Cu Cu Cu Cu Cu Cu Cu Cu Cu Cu Cu Cu Cu Cu Cu Cu Cu Cu Cu Cu Cu Cu Cu", "substrate_atoms": 105, "positions_from_the_learned_potential_A": [[-2.01, 9.9, 6.8], [-4.01, 5.64, 7.83], [-1.98, 8.7, 8.06], [-0.03, 8.33, 7.98], [-2.02, 9.82, 9.47], [-2.03, 6.91, 9.32], [0.02, 8.49, 10.83], [-1.93, 5.74, 10.78], [-4.06, 5.61, 10.78], [-2.02, 7.0, 12.2], [-2.02, 9.83, 12.23], [-3.99, 5.66, 13.63], [-1.94, 8.55, 13.63], [-0.05, 8.44, 13.63], [-2.02, 9.83, 15.02], [-2.02, 7.0, 15.06], [0.02, 8.49, 16.46], [-1.95, 5.72, 16.46], [-4.05, 5.6, 16.46], [-2.02, 7.0, 17.85], [-2.02, 9.83, 17.89], [-3.99, 5.66, 19.28], [-1.94, 8.55, 19.28], [-0.05, 8.44, 19.28], [-2.01, 9.85, 20.71], [-2.02, 7.01, 20.79], [0.03, 8.45, 22.1], [-1.93, 5.69, 22.15], [-4.07, 5.6, 22.17], [-1.99, 6.88, 23.66], [-2.0, 9.76, 23.5], [-4.01, 5.56, 25.11], [-1.96, 8.56, 24.85], [-0.06, 8.33, 25.03], [-2.15, 9.83, 26.19], [1.98, 4.23, 6.8], [4.0, 5.64, 7.83], [2.0, 3.03, 8.06], [-4.03, 8.33, 7.98], [1.97, 4.16, 9.47], [-6.03, 6.91, 9.32], [-3.98, 8.49, 10.83], [-5.93, 5.74, 10.78], [3.94, 5.61, 10.78], [-6.03, 7.0, 12.2], [1.97, 4.17, 12.23], [-3.97, 11.33, 13.63], [-5.94, 8.55, 13.63], [-4.05, 8.44, 13.63], [1.97, 4.17, 15.02], [-6.03, 7.0, 15.06], [-3.98, 8.49, 16.46], [-5.95, 5.72, 16.46], [3.95, 5.6, 16.46], [-6.03, 7.0, 17.85], [1.97, 4.17, 17.89], [-3.97, 11.33, 19.28], [-5.94, 8.55, 19.28], [-4.05, 8.44, 19.28], [1.97, 4.15, 20.71], [-6.02, 6.99, 20.78], [-3.97, 8.45, 22.06], [-5.93, 5.67, 22.08], [3.94, 5.57, 22.15], [-6.06, 6.86, 23.65], [1.97, 4.14, 23.56], [-4.03, 11.23, 24.91], [-5.91, 8.45, 24.76], [-4.02, 8.28, 24.84], [1.89, 3.59, 26.37], [-2.03, 4.23, 6.8], [-0.0, 5.64, 7.83], [-2.0, 3.03, 8.06], [-0.04, 2.67, 7.98], [-2.03, 4.16, 9.47], [1.97, 6.91, 9.32], [0.0, 2.82, 10.83], [2.07, 5.74, 10.78], [-0.06, 5.61, 10.78], [1.98, 7.0, 12.2], [-2.03, 4.17, 12.23], [0.01, 5.66, 13.63], [-1.95, 2.89, 13.63], [-0.06, 2.77, 13.63], [-2.03, 4.17, 15.02], [1.98, 7.0, 15.06], [0.0, 2.83, 16.46], [2.05, 5.72, 16.46], [-0.05, 5.6, 16.46], [1.98, 7.0, 17.85], [-2.03, 4.17, 17.89], [0.01, 5.66, 19.28], [-1.95, 2.89, 19.28], [-0.06, 2.77, 19.28], [-2.04, 4.17, 20.69], [1.98, 6.99, 20.76], [-0.01, 2.79, 22.08], [2.05, 5.71, 22.1], [-0.06, 5.57, 22.15], [1.93, 6.9, 23.58], [-2.06, 4.11, 23.47], [0.1, 5.6, 25.07], [-1.93, 2.95, 24.88], [-0.11, 2.61, 24.85], [-1.94, 4.24, 26.14], [0.66, 5.81, 39.28], [0.65, 3.69, 38.08], [0.66, 5.81, 36.77], [0.65, 3.69, 35.5], [0.66, 5.81, 34.22], [0.65, 3.69, 32.94], [0.65, 5.81, 31.65], [0.65, 3.7, 30.35], [0.64, 5.82, 29.01], [0.63, 3.66, 27.85], [-1.35, 2.98, 39.28], [2.66, 6.52, 38.08], [-1.35, 2.98, 36.77], [2.66, 6.52, 35.5], [-1.35, 2.98, 34.22], [2.66, 6.52, 32.95], [-1.35, 2.99, 31.67], [2.65, 6.52, 30.41], [-1.35, 2.96, 29.12], [2.68, 6.54, 27.87], [-1.34, 7.22, 39.28], [-1.34, 5.1, 38.08], [-1.34, 7.23, 36.77], [-1.34, 5.1, 35.5], [-1.34, 7.23, 34.22], [-1.34, 5.11, 32.94], [-1.33, 7.23, 31.68], [-1.35, 5.11, 30.35], [-1.31, 7.22, 29.07], [-1.46, 5.04, 27.84], [-3.35, 4.39, 39.28], [0.66, 7.93, 38.08], [-3.35, 4.39, 36.77], [0.66, 7.94, 35.5], [-3.35, 4.4, 34.22], [0.66, 7.93, 32.95], [-3.35, 4.39, 31.68], [0.66, 7.93, 30.38], [-3.39, 4.38, 29.14], [0.71, 7.94, 27.79], [-3.34, 8.64, 39.28], [-3.34, 6.52, 38.08], [-3.33, 8.64, 36.77], [-3.34, 6.52, 35.5], [-3.34, 8.64, 34.22], [-3.34, 6.52, 32.96], [-3.34, 8.65, 31.69], [-3.33, 6.52, 30.45], [-3.35, 8.64, 29.17], [-3.33, 6.58, 28.0], [-5.34, 5.81, 39.28], [-1.33, 9.35, 38.08], [-5.34, 5.81, 36.77], [-1.33, 9.35, 35.5], [-5.34, 5.81, 34.22], [-1.33, 9.35, 32.94], [-5.34, 5.81, 31.67], [-1.34, 9.35, 30.38], [-5.33, 5.85, 29.09], [-1.34, 9.3, 27.87], [2.65, 4.39, 39.28], [-5.34, 7.93, 38.08], [2.66, 4.39, 36.77], [-5.34, 7.94, 35.5], [2.66, 4.4, 34.22], [-5.34, 7.94, 32.95], [2.65, 4.39, 31.68], [-5.35, 7.94, 30.38], [2.67, 4.43, 29.13], [-5.3, 7.97, 27.75], [0.65, 1.56, 39.28], [-3.33, 10.77, 38.08], [0.65, 1.56, 36.77], [-3.33, 10.77, 35.5], [0.65, 1.56, 34.22], [-3.33, 10.77, 32.94], [0.64, 1.58, 31.67], [-3.32, 10.78, 30.39], [0.66, 1.54, 29.08], [-3.29, 10.75, 27.88]], "relaxed_positions_A": [[-2.01, 9.9, 6.8], [-4.01, 5.64, 7.83], [-1.98, 8.7, 8.06], [-0.03, 8.33, 7.98], [-2.02, 9.82, 9.47], [-2.03, 6.91, 9.32], [0.02, 8.49, 10.83], [-1.93, 5.74, 10.78], [-4.06, 5.61, 10.78], [-2.02, 7.0, 12.2], [-2.02, 9.83, 12.23], [-3.99, 5.66, 13.63], [-1.94, 8.55, 13.63], [-0.05, 8.44, 13.63], [-2.02, 9.83, 15.02], [-2.02, 7.0, 15.06], [0.02, 8.49, 16.46], [-1.95, 5.72, 16.46], [-4.05, 5.6, 16.46], [-2.02, 7.0, 17.85], [-2.02, 9.83, 17.89], [-3.99, 5.66, 19.28], [-1.94, 8.55, 19.28], [-0.05, 8.44, 19.28], [-2.01, 9.85, 20.69], [-2.02, 7.01, 20.77], [0.03, 8.45, 22.1], [-1.93, 5.69, 22.15], [-4.07, 5.6, 22.15], [-2.0, 6.88, 23.64], [-2.01, 9.77, 23.47], [-4.0, 5.56, 25.08], [-1.97, 8.59, 24.85], [-0.07, 8.37, 24.96], [-2.14, 9.86, 26.17], [1.98, 4.23, 6.8], [4.0, 5.64, 7.83], [2.0, 3.03, 8.06], [-4.03, 8.33, 7.98], [1.97, 4.16, 9.47], [-6.03, 6.91, 9.32], [-3.98, 8.49, 10.83], [-5.93, 5.74, 10.78], [3.94, 5.61, 10.78], [-6.03, 7.0, 12.2], [1.97, 4.17, 12.23], [-3.97, 11.33, 13.63], [-5.94, 8.55, 13.63], [-4.05, 8.44, 13.63], [1.97, 4.17, 15.02], [-6.03, 7.0, 15.06], [-3.98, 8.49, 16.46], [-5.95, 5.72, 16.46], [3.95, 5.6, 16.46], [-6.03, 7.0, 17.85], [1.97, 4.17, 17.89], [-3.97, 11.33, 19.28], [-5.94, 8.55, 19.28], [-4.05, 8.44, 19.28], [1.97, 4.16, 20.69], [-6.02, 7.0, 20.76], [-3.97, 8.45, 22.06], [-5.94, 5.67, 22.09], [3.94, 5.58, 22.13], [-6.06, 6.86, 23.64], [1.97, 4.16, 23.55], [-4.04, 11.25, 24.93], [-5.93, 8.47, 24.76], [-4.03, 8.31, 24.82], [1.89, 3.62, 26.37], [-2.03, 4.23, 6.8], [-0.0, 5.64, 7.83], [-2.0, 3.03, 8.06], [-0.04, 2.67, 7.98], [-2.03, 4.16, 9.47], [1.97, 6.91, 9.32], [0.0, 2.82, 10.83], [2.07, 5.74, 10.78], [-0.06, 5.61, 10.78], [1.98, 7.0, 12.2], [-2.03, 4.17, 12.23], [0.01, 5.66, 13.63], [-1.95, 2.89, 13.63], [-0.06, 2.77, 13.63], [-2.03, 4.17, 15.02], [1.98, 7.0, 15.06], [0.0, 2.83, 16.46], [2.05, 5.72, 16.46], [-0.05, 5.6, 16.46], [1.98, 7.0, 17.85], [-2.03, 4.17, 17.89], [0.01, 5.66, 19.28], [-1.95, 2.89, 19.28], [-0.06, 2.77, 19.28], [-2.04, 4.17, 20.67], [1.98, 7.0, 20.74], [-0.01, 2.8, 22.08], [2.05, 5.71, 22.1], [-0.05, 5.58, 22.13], [1.94, 6.91, 23.56], [-2.05, 4.12, 23.45], [0.08, 5.63, 25.04], [-1.93, 2.96, 24.88], [-0.09, 2.64, 24.82], [-1.94, 4.25, 26.12], [0.66, 5.81, 39.36], [0.65, 3.69, 38.17], [0.66, 5.82, 36.86], [0.65, 3.69, 35.58], [0.66, 5.82, 34.31], [0.65, 3.7, 33.0], [0.66, 5.81, 31.67], [0.66, 3.7, 30.36], [0.65, 5.82, 29.02], [0.62, 3.67, 27.85], [-1.35, 2.98, 39.36], [2.66, 6.52, 38.17], [-1.35, 2.98, 36.86], [2.66, 6.53, 35.58], [-1.35, 2.98, 34.31], [2.66, 6.52, 33.01], [-1.35, 2.99, 31.7], [2.66, 6.52, 30.43], [-1.34, 2.97, 29.14], [2.69, 6.55, 27.87], [-1.34, 7.23, 39.36], [-1.34, 5.11, 38.17], [-1.34, 7.23, 36.86], [-1.34, 5.11, 35.58], [-1.34, 7.23, 34.31], [-1.34, 5.11, 33.0], [-1.33, 7.24, 31.69], [-1.34, 5.11, 30.36], [-1.3, 7.22, 29.07], [-1.45, 5.06, 27.83], [-3.35, 4.4, 39.36], [0.67, 7.94, 38.17], [-3.34, 4.4, 36.86], [0.67, 7.94, 35.58], [-3.34, 4.4, 34.31], [0.67, 7.93, 33.01], [-3.34, 4.39, 31.71], [0.67, 7.93, 30.39], [-3.39, 4.38, 29.15], [0.72, 7.93, 27.79], [-3.33, 8.65, 39.36], [-3.34, 6.52, 38.17], [-3.33, 8.65, 36.86], [-3.34, 6.53, 35.58], [-3.33, 8.65, 34.31], [-3.34, 6.52, 33.02], [-3.33, 8.65, 31.72], [-3.33, 6.52, 30.46], [-3.35, 8.65, 29.18], [-3.33, 6.59, 27.99], [-5.34, 5.81, 39.36], [-1.33, 9.35, 38.17], [-5.34, 5.82, 36.86], [-1.33, 9.36, 35.58], [-5.34, 5.82, 34.31], [-1.33, 9.36, 33.01], [-5.34, 5.81, 31.7], [-1.34, 9.35, 30.39], [-5.31, 5.85, 29.1], [-1.33, 9.3, 27.85], [2.66, 4.4, 39.36], [-5.34, 7.94, 38.17], [2.66, 4.4, 36.86], [-5.34, 7.94, 35.58], [2.66, 4.4, 34.31], [-5.34, 7.94, 33.01], [2.65, 4.4, 31.71], [-5.34, 7.94, 30.39], [2.68, 4.43, 29.14], [-5.32, 7.97, 27.77], [0.65, 1.57, 39.36], [-3.33, 10.77, 38.17], [0.65, 1.57, 36.86], [-3.33, 10.77, 35.58], [0.65, 1.57, 34.31], [-3.33, 10.78, 33.0], [0.65, 1.58, 31.68], [-3.31, 10.78, 30.41], [0.66, 1.55, 29.09], [-3.27, 10.76, 27.9]], "largest_force_eV_per_A": 0.054}, "notes_on_the_results": {"warnings": ["BaTiO₃'s bare levels, and so the dipole, are those of its partly filled plane, and may be far from a real surface's. So may the line-up, where the crystals hardly bond.", "The Fermi level has reached r²SCAN's own conduction band, whose carriers hold it back, so the barriers are less sure. The edges are read just behind the relaxed atoms."]}, "run_times": ["structure search with the learned potential PET-MAD and D3 (185 atoms): 338 s on 16 vCPUs (AMD EPYC).", "r²SCAN+rVV10 potentials and edges of a bulk crystal in our DFT code (5 atoms): 8 s on 16 vCPUs (Intel Xeon).", "HSE06 band edges of a bulk crystal in our DFT code (5 atoms): 6 s on 16 vCPUs (AMD EPYC).", "r²SCAN+rVV10 relaxation of a slab in our DFT code, 3 runs (80 to 185 atoms): 66 to 735 s each on 16 vCPUs (AMD EPYC, Intel Xeon).", "r²SCAN+rVV10 single point of a slab in our DFT code (185 atoms): 446 s on 60 vCPUs (AMD EPYC).", "r²SCAN+rVV10 single point of a slab in our DFT code, 2 runs (80 to 105 atoms): 134 to 151 s each on 16 vCPUs (AMD EPYC)."]}